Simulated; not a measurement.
{"property": "nucleation of a metal on a surface: a small cluster, flat against heaped", "metal": "Zn", "atoms": 4, "substrate": "bare RuAl(110)", "series": ["Zn clusters on bare RuAl(110), by the number of atoms", "Clusters of 4 atoms on bare RuAl(110), by the metal", "Clusters of 4 Zn atoms, by the substrate"], "slab": "The slab was cut from the bulk crystal, with 4 atomic layers. The lowest 2 are held at the bulk's places. Its cell has 64 atoms. In r²SCAN+rVV10 this slab is slightly lower with weak magnetic moments, which may be an artefact of the functional.", "method": "Plane-wave PAW DFT, with a dipole correction, a 3×3 k-mesh and 0.15 eV of Gaussian smearing, from which the energies are extrapolated to none. PBEsol (cutoff 420 eV) chose the structures. r²SCAN+rVV10 (450 eV) and RPBE (420 eV) relaxed those again wherever they give a value, with no wider search. All are on r²SCAN+rVV10's lattice. In the DFT code each final energy had a search for lower electronic states with collinear spins, which doesn't try every magnetic order. There is no spin–orbit, zero-point or thermal term, and no vibrations were calculated. The free atom is in each method's lowest state, which needn't be the real atom's.", "search": "The learned potentials PET-MAD-S v1.6.0 and PET-OMat-S v1.0.0 (with D3) and a third one relaxed 450 random, grown and altered starts, and any that split or came within 4.3 Å of its periodic image was dropped. PBEsol at 420 eV on a 2×2 k-mesh shifted off Γ began to relax 20 of their low structures, and went on with 8, of which 3 had the full settings. A potential also chose some of the relaxations' steps, but every structure here ends on DFT's own forces (at most 0.06 eV/Å, or 0.08 in the other relaxed methods).", "definitions": "A cluster is heaped if an atom sits on top of others, or stands over 1.2 Å above one and clearly further from the slab, so an upright one counts. Any other is called flat, and can be tilted, puckered or even three-dimensional. Either may be a saddle. One under which a bond of the slab has parted counts apart, as reacted. Reactions, alloying and defects weren't searched for. But for their difference, the energies are of the lower of flat and heaped, and a positive binding is a gain.", "known_errors": "This method missed our own marks against measurements. In r²SCAN+rVV10, dimers' binding on metals had a median error of 47% (0.09 eV; always guessing the measured median gives 34%), too strong in 6 of 14, with the right sign in 10 of 11 changes over 0.1 eV. Lone atoms' binding, nearly all on metals, had a median error of 26% (0.53 eV; always guessing the measured median gives 15%), too strong in 21 of 26, with the right sign in 48 of 62 changes over 0.1 eV. Whether the flat cluster of six is the lower gave the observed wetting in 50 of 59 pairs, and wrongly said 'wets' in 9 and 'does not wet' in 0, while guessing that metals alone are wetted gets 50. No nitride, silica or passivated face was among these. A search of twice the effort from another seed, on 25 random pairs of this sort, ended over 0.1 eV lower for 8 of 129 structures and as much higher for 1 (by at most 1.2 eV, or 11% of that one's binding against free atoms). It found 6 forms that the first hadn't, and missed 3. With a denser mesh (and a metal one layer thicker) or a wider sheet, the binding per atom of 12 clusters of four against free atoms moved by at most 0.09 eV (2%). Heaped less flat moved by at most 0.11 eV (10% of its mean size), but for one case whose new search missed the lowest heap, by 2.0 eV.", "doubts": ["Some of these results are doubtful; see the notes after them."], "energies_eV": {"heaped less flat, for the whole cluster (positive if flat is lower)": {"PBEsol": 1.04, "r²SCAN+rVV10": 1.13, "RPBE": 0.6}, "binding per atom, against lone adatoms": {"PBEsol": 0.07, "r²SCAN+rVV10": 0.12, "RPBE": 0.03}, "binding of the last atom, against a lone adatom": {"PBEsol": -0.19, "r²SCAN+rVV10": -0.11, "RPBE": -0.27}, "energy per atom over the bulk metal": {"PBEsol": -0.43, "r²SCAN+rVV10": -0.42, "RPBE": -0.46}, "binding per atom, against free atoms": {"PBEsol": 2.01, "r²SCAN+rVV10": 2.11, "RPBE": 1.2}, "binding against two clusters, of 2 and 2 atoms": {"PBEsol": -0.15, "r²SCAN+rVV10": -0.05, "RPBE": -0.23}}, "agreement_on_the_sign": {"heaped less flat, for the whole cluster (positive if flat is lower)": "all 3 methods agree", "binding per atom, against lone adatoms": "too close to tell, as a value is within 0.04 eV of zero"}, "structures_in_PBEsol": {"surface_cell_ang": [[11.91, 0.0], [-5.95, 8.42]], "flat": {"shape": "planar", "raised_atoms": 0, "distances_between_neighbours_ang": [2.58, 2.6, 2.84], "each_atom's_nearest_in_the_slab_ang": ["Ru 2.46, Ru 2.49, Al 2.83", "Ru 2.44, Ru 2.49", "Ru 2.45, Ru 2.51", "Al 2.51, Al 2.63, Ru 2.66, Ru 2.70"], "heights_over_the_clean_slab's_highest_atom_but_H_ang": [1.92, 1.93, 1.99, 1.88], "largest_move_of_a_slab_atom_but_H_ang": 0.19, "bader_charge_e": 0.19, "atoms'_Hirshfeld_moments_muB": [0.0, 0.0, 0.0, 0.0], "moment_of_the_cell_muB": 0.0, "work_function_eV": 4.24, "binding_within_the_cluster_lifted_off_and_frozen_eV": 0.49, "binding_of_that_frozen_cluster_to_the_slab_eV": 7.56, "distance_to_its_periodic_image_ang": 5.3, "atoms_from_its_middle_ang": ["Zn 0.30 2.49 -0.01", "Zn -2.56 -1.58 0.00", "Zn 0.27 -1.42 0.06", "Zn 1.99 0.51 -0.05"], "nearest_slab_atoms_ang": ["Ru -1.10 -1.62 -1.96", "Ru -1.21 2.65 -1.95", "Ru -4.16 -1.59 -1.90", "Ru 1.98 2.53 -1.85", "Ru 1.94 -1.48 -1.82", "Al 3.55 0.51 -2.02", "Al 0.29 0.55 -2.06", "Al -2.62 0.49 -1.94", "Al -2.63 -3.71 -1.91", "Al 0.42 4.64 -1.90", "Al 0.47 -3.65 -1.92"]}, "heaped": {"shape": "planar", "raised_atoms": 1, "distances_between_neighbours_ang": [2.53, 2.57, 2.91, 2.92], "each_atom's_nearest_in_the_slab_ang": ["Ru 2.47, Ru 2.52", "Ru 2.43, Ru 2.50", "Ru 2.47, Ru 2.52", "Ru 4.12"], "heights_over_the_clean_slab's_highest_atom_but_H_ang": [1.95, 1.93, 2.01, 4.07], "largest_move_of_a_slab_atom_but_H_ang": 0.11, "bader_charge_e": 0.31, "atoms'_Hirshfeld_moments_muB": [0.0, 0.0, 0.0, 0.0], "moment_of_the_cell_muB": 0.0, "work_function_eV": 4.08, "binding_within_the_cluster_lifted_off_and_frozen_eV": 0.73, "binding_of_that_frozen_cluster_to_the_slab_eV": 6.29, "distance_to_its_periodic_image_ang": 6.1, "atoms_from_its_middle_ang": ["Zn 2.55 0.00 -0.54", "Zn -3.28 0.00 -0.56", "Zn -0.37 0.00 -0.48", "Zn 1.09 0.01 1.58"], "nearest_slab_atoms_ang": ["Ru -1.81 0.00 -2.49", "Ru 1.10 0.00 -2.54", "Ru -4.91 0.00 -2.46", "Ru 4.18 0.00 -2.45", "Al -3.36 -2.09 -2.50", "Al -3.36 2.09 -2.50", "Al 2.64 -2.09 -2.50", "Al 2.64 2.08 -2.49", "Al -0.36 -2.14 -2.50", "Al -0.36 2.14 -2.50"]}}, "lone_adatom": {"binding_against_the_free_atom_eV": {"PBEsol": 1.94, "r²SCAN+rVV10": 1.99, "RPBE": 1.17}, "in_PBEsol": {"each_atom's_nearest_in_the_slab_ang": ["Ru 2.47, Ru 2.47"], "heights_over_the_clean_slab's_highest_atom_but_H_ang": [1.94], "largest_move_of_a_slab_atom_but_H_ang": 0.05, "bader_charge_e": 0.11, "atoms'_Hirshfeld_moments_muB": [0.0], "moment_of_the_cell_muB": 0.0, "work_function_eV": 4.55}}, "free_atom's_unpaired_electrons": {"PBEsol": 0.0, "r²SCAN+rVV10": 0.0, "RPBE": 0.0}, "bulk_metal_cohesive_energy_eV": {"PBEsol": 1.58, "r²SCAN+rVV10": 1.69, "RPBE": 0.74}, "clean_slab_in_PBEsol": {"work_function_eV": 4.78}, "other_runs": "Those of the lone adatom, the clean slab and the other references are in this pair's record of two atoms, and each smaller cluster's in its own.", "notes_on_the_results": {"doubts": ["With 4 Zn a learned potential gave a lower structure that came too near its periodic image, such as an endless chain, so a larger cell may hold a lower and longer shape.", "The program questioned the state or energy of the lone adatom in r²SCAN+rVV10 (lower_energy_magnetic_state) and the clean slab in r²SCAN+rVV10 (lower_energy_magnetic_state).", "The clean slab is magnetic in r²SCAN+rVV10, which may be an artefact, and the energies there include whatever of that magnetism the metal quenches."]}, "run_times": ["relaxations with a learned potential, and not DFT, 5 runs (68 atoms): 1 to 15 s each on one shared H100.", "search for a cluster's structures on the learned potential PET-MAD-S v1.6.0 (68 atoms): 354 s on 8 vCPUs (AMD EPYC).", "search for a cluster's structures on the learned potential PET-OMat-S v1.0.0 (68 atoms): 245 s on 8 vCPUs (AMD EPYC).", "PBEsol points of a first look at a cluster, in the DFT code, 10 runs (68 atoms): 9 to 14 s each on one H100.", "PBEsol points of a first look at a cluster (first steps chosen on PET-MAD-S v1.6.0, corrected to them), in the DFT code, 4 runs (68 atoms): 17 to 28 s each on one H100.", "PBEsol points of a first look at a cluster (first steps chosen on PET-OMat-S v1.0.0, corrected to them), in the DFT code, 6 runs (68 atoms): 15 to 19 s each on one H100.", "PBEsol points that relax a cluster, in the DFT code (68 atoms): 11 s on one H100.", "PBEsol points that relax a cluster (first steps chosen on PET-OMat-S v1.0.0, corrected to them), in the DFT code (68 atoms): 38 s on one H100.", "PBEsol points that relax a cluster, with the search for lower states (first steps chosen on PET-OMat-S v1.0.0, corrected to them), in the DFT code, 2 runs (68 atoms): 23 to 24 s each on one H100.", "PBEsol points that relax a cluster, with the search for lower states (first steps chosen on PET-MAD-S v1.6.0, corrected to them), in the DFT code (68 atoms): 27 s on one H100.", "r²SCAN+rVV10 points that relax a cluster, with the search for lower states (first steps chosen on PET-OMat-S v1.0.0, corrected to them), in the DFT code, 2 runs (68 atoms): 55 to 57 s each on one H100.", "RPBE points that relax a cluster, with the search for lower states (first steps chosen on PET-OMat-S v1.0.0, corrected to them), in the DFT code, 2 runs (68 atoms): 24 to 25 s each on one H100.", "PBEsol single points of a cluster lifted off its slab, with the search for lower states, in the DFT code, 2 runs (4 atoms): 8 to 13 s each on one H100."]}